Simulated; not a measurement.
{"series": "Adsorption of PH3 on layered materials", "what_changes": "the material", "about": "These values are gathered from the members' own records, and the series may have further members that aren't given here. A pair of members is compared in the methods that have both. The methods disagree on it if two put it in opposite orders, each by more than any stated margin, and it's otherwise too close to tell if one is within that margin. Signs are counted likewise. A percentage is null where the mean size is within the margin. Agreement between methods doesn't show that they're right.", "quantities": [{"quantity": "adsorption energy, in eV", "methods_and_checks": ["Plane-wave PAW DFT, with one adsorbate in a periodic slab's cell. A learned potential proposed the poses, r²SCAN+rVV10 relaxed the best, and the other functionals took its lowest structure, which they relaxed again on metals and left as it was elsewhere, so another form may be lower in them. Each value is for the lowest structure found in which the adsorbate stays whole, counted from the clean slab and the free adsorbate, and is negative for binding. A member that reacted in every start, or in effect in its lowest structure, is missing. Reactions weren't searched for and no barrier was calculated, so a member with no remark on a lower product may be only metastable too. Members can also differ in their cell, as each one's coverage shows, and unlike surfaces in their slab's thickness and in how fully they're ended."], "members": [{"member": "a free sheet of graphene", "note": "0.8 per nm²; no bond to the surface; its class is unchecked against measurements", "r²SCAN+rVV10": -0.19, "rev-vdW-DF2": -0.19, "RPBE-D3": -0.19}, {"member": "graphite(0001)", "note": "0.8 per nm²; no bond to the surface; its class is unchecked against measurements", "r²SCAN+rVV10": -0.2, "rev-vdW-DF2": -0.2, "RPBE-D3": -0.2}, {"member": "a free monolayer of h-BN", "note": "0.7 per nm²; no bond to the surface; its class is unchecked against measurements", "r²SCAN+rVV10": -0.19, "rev-vdW-DF2": -0.18, "RPBE-D3": -0.19, "HSE06-D3": -0.22, "ωB97M-V": -0.22}, {"member": "a free monolayer of MoS₂", "note": "0.7 per nm²; no bond to the surface; its class is unchecked against measurements", "r²SCAN+rVV10": -0.18, "rev-vdW-DF2": -0.19, "RPBE-D3": -0.2, "HSE06-D3": -0.29, "ωB97M-V": -0.22}, {"member": "a free monolayer of MoSe₂", "note": "0.7 per nm²; no bond to the surface; its class is unchecked against measurements", "r²SCAN+rVV10": -0.18, "rev-vdW-DF2": -0.18, "RPBE-D3": -0.21, "HSE06-D3": -0.3, "ωB97M-V": -0.22}, {"member": "a free monolayer of WS₂", "note": "0.7 per nm²; no bond to the surface; its class is unchecked against measurements", "r²SCAN+rVV10": -0.17, "rev-vdW-DF2": -0.18, "RPBE-D3": -0.21, "HSE06-D3": -0.3, "ωB97M-V": -0.22}, {"member": "a free monolayer of WSe₂", "note": "0.7 per nm²; no bond to the surface; its class is unchecked against measurements", "r²SCAN+rVV10": -0.18, "rev-vdW-DF2": -0.18, "RPBE-D3": -0.21, "HSE06-D3": -0.31, "ωB97M-V": -0.22}], "agreement": {"margin": 0.05, "all methods": {"on_each_member's_sign": {"agree": 7, "disagree": 0}, "on_each_pair's_order": {"agree": 0, "disagree": 0, "too_close_to_tell": 21}}, "rev-vdW-DF2 against r²SCAN+rVV10": {"on_each_member's_sign": {"agree": 7, "disagree": 0}, "on_each_pair's_order": {"agree": 0, "disagree": 0, "too_close_to_tell": 21}, "mean_difference": -0.00143, "mean_absolute_difference_as_percent_of_the_mean_size": 2.3, "mean_absolute_difference_in_changes_between_members_as_percent_of_their_mean_size": null}, "RPBE-D3 against r²SCAN+rVV10": {"on_each_member's_sign": {"agree": 7, "disagree": 0}, "on_each_pair's_order": {"agree": 0, "disagree": 0, "too_close_to_tell": 21}, "mean_difference": -0.0171, "mean_absolute_difference_as_percent_of_the_mean_size": 9.3, "mean_absolute_difference_in_changes_between_members_as_percent_of_their_mean_size": null}, "HSE06-D3 against r²SCAN+rVV10": {"on_each_member's_sign": {"agree": 5, "disagree": 0}, "on_each_pair's_order": {"agree": 0, "disagree": 0, "too_close_to_tell": 10}, "mean_difference": -0.104, "mean_absolute_difference_as_percent_of_the_mean_size": 57.8, "mean_absolute_difference_in_changes_between_members_as_percent_of_their_mean_size": null}, "ωB97M-V against r²SCAN+rVV10": {"on_each_member's_sign": {"agree": 5, "disagree": 0}, "on_each_pair's_order": {"agree": 0, "disagree": 0, "too_close_to_tell": 10}, "mean_difference": -0.04, "mean_absolute_difference_as_percent_of_the_mean_size": 22.2, "mean_absolute_difference_in_changes_between_members_as_percent_of_their_mean_size": null}}}]}